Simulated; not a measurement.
{"formula": "Pu(BH4)3", "space_group": "Fm-3c", "property": "effective masses", "method": {"name": "r²SCAN without spin–orbit coupling or phonons, as the bare bands' conductivity masses, averaged over each edge's carriers at 300 K", "program": "The DFT code and BoltzTraP2 26.3.1"}, "notes": ["The distance to the next band is the least at one k-point, among the states within 0.1 eV of the edge.", "The masses are averaged over magnetic domains.", "The moments are held in their order, which a real crystal may have lost at 300 K. Another order, even of nearly the same energy, can halve or double a heavy mass.", "In reality an actinide's 5f bands are much changed by spin–orbit coupling and by correlation, which are left out, so the figures for any edge that is made of them are only a rough guide.", "The remaining notes are on the crystal's structure and ground state.", "A partly filled 5f shell has several states in r²SCAN, and a calculation can end in one that is up to 0.1 eV per atom above the lowest, with another gap and another ranking of the magnetic orders.", "r²SCAN puts the filled 5f levels of plutonium too high and the empty ones too low, so the real gap may be much wider than r²SCAN's.", "With spin–orbit coupling a gap in r²SCAN is usually too narrow, so it needn't be nearer the real one than the gap without.", "r²SCAN can choose the wrong magnetic order, or give one to a crystal that really has none."], "caution": "Some of these results are doubtful; see the notes after them.", "structure": {"cell": {"a": 11.292}, "sites": [["Pu", "8b", 0, 0, 0], ["B", "24c", 0.25, 0, 0], ["H", "96i", 0, 0.0902, 0.1894]], "relaxed_in": "r²SCAN", "starting_structure": "a guess, made by putting other elements into another crystal's structure, and relaxing or resizing it with learned potentials"}, "values": {"electron_mass_mₑ": 25, "electron_density_of_states_mass_mₑ": 19, "effective_density_of_conduction_states_at_300_K_per_cm3": 2e+21, "distance_to_the_next_conduction_band_of_its_spin_eV": 0.0, "hole_mass_mₑ": 6.6, "hole_density_of_states_mass_mₑ": 11, "effective_density_of_valence_states_at_300_K_per_cm3": 9.4e+20, "distance_to_the_next_valence_band_of_its_spin_eV": 0.01}, "ground_state": {"method": "r²SCAN", "program": "dft", "energy_above_hull_meV_per_atom": 0, "magnetic_order": "antiferromagnetic"}, "notes_on_the_results": {"notes": ["Two bands of one spin meet at the conduction bottom, to within 5 meV.", "The gap of these bands, 0.73 eV, is well under HSE06's, 3.20, so their edges may be other states than the real ones, or have other shapes.", "The magnetic cell is twice as large as the crystal's primitive cell. That folds the bands, so the next band can be the same one, brought from another wavevector.", "The remaining notes are on the crystal's structure and ground state.", "The ground state's moments on plutonium are the spins alone, without the orbital moments that spin–orbit coupling brings. The real moments on plutonium, and their order, may be quite different, or they may vanish.", "In its magnetic order, a distortion shifts atoms by up to 0.03 Å, which is averaged out in the structure that is given."], "on_the_method": {"known_error": "We have no test on magnets or on bands as narrow as its electrons' and holes', whose masses depend strongly on the functional, and whose real carriers often hop as small polarons."}}, "run_times": {"this_property": ["r²SCAN single point with band energies, 5 runs (64 atoms, 64 k-points, spin-polarised): from 41 s (bands at 16 k-points) to 5.2 min (bands at 320 k-points) on 16 vCPUs (Intel Xeon), summing to 13 min.", "BoltzTraP2, band interpolation and Boltzmann transport (64 atoms, 16 bands, 135 irreducible k-points): 3 s on 4 vCPUs (AMD EPYC).", "Together these used 3.6 vCPU-hours."]}}